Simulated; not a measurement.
{"property": "nucleation of a metal on a surface: a small cluster, flat against heaped", "metal": "Cu", "atoms": 6, "substrate": "β-Si₃N₄(0001) with 6.0 Si–H and 6.0 NH per nm²", "series": ["Cu clusters on β-Si₃N₄(0001) with 6.0 Si–H and 6.0 NH per nm², by the number of atoms", "Clusters of 6 atoms on β-Si₃N₄(0001) with 6.0 Si–H and 6.0 NH per nm², by the metal", "Clusters of 6 Cu atoms, by the substrate"], "slab": "The slab was cut from the bulk crystal, with five atomic planes. Its lowest layers are held at the bulk's places, and their cut bonds are capped with H. Its top was annealed with the learned potential PET-MAD-S 1.6, and r²SCAN+rVV10 then chose among several forms. Its cell has 141 atoms. The crystal's own narrow channels run straight through the slab, to its held back.", "method": "Plane-wave PAW DFT, with a dipole correction, a 2×2 k-mesh and 0.03 eV of Gaussian smearing, from which the energies are extrapolated to none. r²SCAN+rVV10 (cutoff 510 eV) chose the structures. PBEsol (510 eV) and rev-vdW-DF2 (510 eV) relaxed those again wherever they give a value, with no wider search. All are on r²SCAN+rVV10's lattice. HSE06+D3(BJ) (510 eV) gives single points on r²SCAN+rVV10's structures. In the DFT code each final energy had a search for lower electronic states with collinear spins, which doesn't try every magnetic order. There is no spin–orbit, zero-point or thermal term, and no vibrations were calculated. The free atom is in each method's lowest state, which needn't be the real atom's.", "search": "The learned potentials PET-MAD-S v1.6.0 and PET-OMat-S v1.0.0 (with D3) and a third one relaxed 550 random, grown and altered starts, and any that split or came within 4.3 Å of its periodic image was dropped. r²SCAN+rVV10 at 450 eV on a 1×1 k-mesh shifted off Γ began to relax 20 of their low structures, and went on with 8, of which 4 had the full settings. A potential also chose some of the relaxations' steps, but every structure here ends on DFT's own forces (at most 0.06 eV/Å, or 0.08 in the other relaxed methods).", "definitions": "A cluster is heaped if an atom sits on top of others, or stands over 1.2 Å above one and clearly further from the slab, so an upright one counts. Any other is called flat, and can be tilted, puckered or even three-dimensional. Either may be a saddle. One under which a bond of the slab has parted counts apart, as reacted. Reactions, alloying and defects weren't searched for. But for their difference, the energies are of the lower of flat and heaped, and a positive binding is a gain.", "known_errors": "This method missed our own marks against measurements. In r²SCAN+rVV10, dimers' binding on metals had a median error of 47% (0.09 eV; always guessing the measured median gives 34%), too strong in 6 of 14, with the right sign in 10 of 11 changes over 0.1 eV. Lone atoms' binding, nearly all on metals, had a median error of 26% (0.53 eV; always guessing the measured median gives 15%), too strong in 21 of 26, with the right sign in 48 of 62 changes over 0.1 eV. Whether the flat cluster of six is the lower gave the observed wetting in 50 of 59 pairs, and wrongly said 'wets' in 9 and 'does not wet' in 0, while guessing that metals alone are wetted gets 50. No nitride, silica or passivated face was among these. A search of twice the effort from another seed, on 25 random pairs of this sort, ended over 0.1 eV lower for 8 of 129 structures and as much higher for 1 (by at most 1.2 eV, or 11% of that one's binding against free atoms). It found 6 forms that the first hadn't, and missed 3. With a denser mesh (and a metal one layer thicker) or a wider sheet, the binding per atom of 12 clusters of four against free atoms moved by at most 0.09 eV (2%). Heaped less flat moved by at most 0.11 eV (10% of its mean size), but for one case whose new search missed the lowest heap, by 2.0 eV.", "doubts": ["Some of these results are doubtful; see the notes after them."], "note": "Its flat form's atoms differ in height by 1.0 Å, so that form isn't a level layer.", "energies_eV": {"heaped less flat, for the whole cluster (positive if flat is lower)": {"r²SCAN+rVV10": -0.77, "PBEsol": -0.91, "rev-vdW-DF2": -0.47, "HSE06+D3(BJ)": -0.52}, "binding per atom, against lone adatoms": {"r²SCAN+rVV10": 1.58, "PBEsol": 1.58, "rev-vdW-DF2": 1.55, "HSE06+D3(BJ)": 1.43}, "binding of the last atom, against a lone adatom": {"r²SCAN+rVV10": 2.62, "PBEsol": 2.68, "rev-vdW-DF2": 2.38}, "energy per atom over the bulk metal": {"r²SCAN+rVV10": 1.67, "PBEsol": 1.55, "rev-vdW-DF2": 1.46}, "binding per atom, against free atoms": {"r²SCAN+rVV10": 2.47, "PBEsol": 2.52, "rev-vdW-DF2": 2.14, "HSE06+D3(BJ)": 2.03}, "binding against two clusters, of 4 and 2 atoms": {"r²SCAN+rVV10": 2.31, "PBEsol": 2.11, "rev-vdW-DF2": 1.78, "HSE06+D3(BJ)": 1.61}, "binding against two clusters, of 3 and 3 atoms": {"r²SCAN+rVV10": 3.17, "PBEsol": 3.19, "rev-vdW-DF2": 2.6}}, "agreement_on_the_sign": {"heaped less flat, for the whole cluster (positive if flat is lower)": "all 4 methods agree", "binding per atom, against lone adatoms": "all 4 methods agree"}, "reacted_over_the_lowest_intact_in_r²SCAN+rVV10_eV": -0.44, "structures_in_r²SCAN+rVV10": {"surface_cell_ang": [[13.16, 0.0], [-6.58, 11.4]], "flat": {"shape": "three-dimensional", "raised_atoms": 0, "distances_between_neighbours_ang": [2.29, 2.29, 2.29, 2.34, 2.34, 2.34, 2.36, 2.36, 2.36], "each_atom's_nearest_in_the_slab_ang": ["H 1.66", "H 2.79, H 3.18", "H 1.66", "H 2.78, H 3.18", "H 1.66", "H 2.78, H 3.18"], "heights_over_the_clean_slab's_highest_atom_but_H_ang": [2.35, 3.39, 2.35, 3.39, 2.35, 3.39], "largest_move_of_a_slab_atom_but_H_ang": 0.05, "bader_charge_e": -0.04, "atoms'_Hirshfeld_moments_muB": [0.0, 0.0, 0.0, 0.0, 0.0, 0.0], "moment_of_the_cell_muB": 0.0, "highest_filled_and_lowest_empty_level_on_the_mesh_from_the_vacuum_eV": [-4.68, -2.64], "binding_within_the_cluster_lifted_off_and_frozen_eV": 11.9, "binding_of_that_frozen_cluster_to_the_slab_eV": 2.16, "distance_to_its_periodic_image_ang": 9.2, "atoms_from_its_middle_ang": ["Cu -0.61 -2.30 -0.52", "Cu 0.33 1.32 0.52", "Cu -1.68 1.68 -0.52", "Cu -1.31 -0.38 0.52", "Cu 2.29 0.62 -0.52", "Cu 0.99 -0.95 0.52"], "nearest_slab_atoms_ang": ["H 2.40 1.55 -1.88", "H 0.15 -2.85 -1.88", "H -2.54 1.30 -1.88", "H -1.80 -0.78 -2.19", "H 1.58 -1.17 -2.19", "H 0.23 1.96 -2.19", "Si -0.49 -3.58 -3.05", "Si 3.35 1.36 -3.05", "Si -2.85 2.22 -3.05", "N -2.19 -3.79 -2.85", "N 4.38 0.00 -2.85", "N -2.19 3.79 -2.85", "N -2.26 -1.05 -3.07", "N 2.04 -1.43 -3.07", "N 0.23 2.48 -3.07"]}, "heaped": {"shape": "three-dimensional", "raised_atoms": 3, "distances_between_neighbours_ang": [2.28, 2.33, 2.34, 2.36, 2.37, 2.37, 2.39, 2.41, 2.42, 2.44, 2.48, 2.49], "each_atom's_nearest_in_the_slab_ang": ["H 3.42", "H 1.52, Si 2.28", "H 3.04, H 3.32", "H 1.74, Si 2.67, N 2.81", "H 3.44", "H 1.70, N 2.10"], "heights_over_the_clean_slab's_highest_atom_but_H_ang": [4.15, 1.94, 3.6, 2.05, 3.52, 1.28], "largest_move_of_a_slab_atom_but_H_ang": 0.1, "bader_charge_e": -0.06, "atoms'_Hirshfeld_moments_muB": [0.0, 0.0, 0.0, 0.0, 0.0, 0.0], "moment_of_the_cell_muB": 0.0, "highest_filled_and_lowest_empty_level_on_the_mesh_from_the_vacuum_eV": [-4.1, -2.79], "binding_within_the_cluster_lifted_off_and_frozen_eV": 12.28, "binding_of_that_frozen_cluster_to_the_slab_eV": 2.55, "distance_to_its_periodic_image_ang": 10.1, "atoms_from_its_middle_ang": ["Cu 0.68 -1.56 1.40", "Cu 0.15 -0.90 -0.82", "Cu -1.47 -0.58 0.84", "Cu -1.17 1.20 -0.71", "Cu 0.61 0.68 0.76", "Cu 1.20 1.17 -1.48"], "nearest_slab_atoms_ang": ["H -0.15 -1.92 -1.90", "H 2.09 2.59 -1.69", "H -2.16 2.21 -1.73", "N 2.24 0.10 -2.95", "Si 1.15 -1.30 -2.83", "H 3.03 -0.01 -2.31", "H -2.07 -0.73 -2.14", "Si 1.61 3.36 -2.93", "Si -2.66 1.38 -2.92", "N -2.01 -0.19 -3.00", "H -0.54 3.82 -2.11", "N -0.09 3.51 -2.97", "Si 2.74 0.96 -4.38", "N 2.03 2.53 -4.38", "H -0.55 -3.88 -2.11", "N 2.24 -2.64 -2.77"]}, "reacted": {"shape": "three-dimensional", "distances_between_neighbours_ang": [2.3, 2.31, 2.34, 2.35, 2.36, 2.36, 2.39, 2.43, 2.44, 2.44, 2.78, 2.94], "each_atom's_nearest_in_the_slab_ang": ["Si 2.38, N 2.47", "H 1.69, N 2.15, Si 2.28", "N 2.07", "H 1.65", "H 3.44", "H 2.04, H 2.15, H 2.19"], "heights_over_the_clean_slab's_highest_atom_but_H_ang": [2.14, 1.41, 1.51, 3.32, 3.58, 2.05], "slab_bonds_parted": {"H–Si": 1}, "largest_move_of_a_slab_atom_but_H_ang": 0.19, "bader_charge_e": 0.46, "atoms'_Hirshfeld_moments_muB": [0.0, 0.0, 0.0, 0.0, 0.0, 0.0], "moment_of_the_cell_muB": 0.0, "highest_filled_and_lowest_empty_level_on_the_mesh_from_the_vacuum_eV": [-4.27, -2.4], "distance_to_its_periodic_image_ang": 9.1, "atoms_from_its_middle_ang": ["Cu 1.76 0.14 -0.20", "Cu 0.16 1.70 -0.93", "Cu -0.28 -1.04 -0.82", "Cu -0.33 0.51 0.99", "Cu 0.95 -1.46 1.25", "Cu -2.26 0.14 -0.28"], "nearest_slab_atoms_ang": ["H -0.33 2.13 0.64", "H -3.78 1.02 -1.30", "N 0.57 -1.96 -2.47", "H -1.74 1.46 -1.90", "N -1.23 2.12 -2.52", "H -3.08 -1.28 -1.73", "Si 1.80 1.08 -2.39", "H 0.38 -2.93 -2.18", "H -1.49 -3.13 -1.32", "N 2.89 -0.35 -2.34", "N -3.69 -1.44 -2.55", "Si 2.34 -1.96 -2.49", "Si -0.74 1.23 -3.94", "Si -0.42 -1.76 -3.93", "N 0.96 1.02 -3.95", "H -1.48 4.51 -1.34", "N 2.93 2.38 -2.57", "N -1.44 -0.36 -3.83", "Si -1.95 3.71 -2.49", "H 2.77 -2.79 -1.35", "H 3.24 2.77 -1.69"]}}, "states_in_HSE06+D3(BJ)": {"flat": {"moment_of_the_cell_muB": 0.0, "highest_filled_and_lowest_empty_level_on_the_mesh_from_the_vacuum_eV": [-4.87, -2.28]}, "heaped": {"moment_of_the_cell_muB": 0.0, "highest_filled_and_lowest_empty_level_on_the_mesh_from_the_vacuum_eV": [-4.15, -2.4]}, "clean slab": {"band_edges_from_the_vacuum_on_a_3x3_mesh_through_Gamma_eV": [-5.73, -0.74]}, "D3's_part_of_heaped_less_flat_which_can_jump_with_coordination_eV": -0.12}, "lone_adatom": {"binding_against_the_free_atom_eV": {"r²SCAN+rVV10": 0.89, "PBEsol": 0.94, "rev-vdW-DF2": 0.59, "HSE06+D3(BJ)": 0.6}, "in_r²SCAN+rVV10": {"each_atom's_nearest_in_the_slab_ang": ["H 1.79, N 2.07"], "heights_over_the_clean_slab's_highest_atom_but_H_ang": [1.22], "largest_move_of_a_slab_atom_but_H_ang": 0.09, "bader_charge_e": 0.0, "atoms'_Hirshfeld_moments_muB": [0.6], "moment_of_the_cell_muB": 1.0, "highest_filled_and_lowest_empty_level_on_the_mesh_from_the_vacuum_eV": [-3.37, -1.89]}}, "free_atom's_unpaired_electrons": {"r²SCAN+rVV10": 1.0, "PBEsol": 1.0, "rev-vdW-DF2": 1.0, "HSE06+D3(BJ)": 1.0}, "bulk_metal_cohesive_energy_eV": {"r²SCAN+rVV10": 4.14, "PBEsol": 4.08, "rev-vdW-DF2": 3.6}, "clean_slab_in_r²SCAN+rVV10": {"band_edges_from_the_vacuum_on_a_3x3_mesh_through_Gamma_eV": [-5.17, -0.59]}, "other_runs": "Those of the lone adatom, the clean slab and the other references are in this pair's record of two atoms, and each smaller cluster's in its own.", "notes_on_the_results": {"doubts": ["With 3, 4, 5 and 6 Cu a reacted structure lies lower in r²SCAN+rVV10, so the intact ones that the energies use are only metastable."]}, "run_times": ["relaxations with a learned potential, and not DFT, 5 runs (147 atoms): 1 to 36 s each on one shared H100.", "search for a cluster's structures on the learned potential PET-MAD-S v1.6.0 (147 atoms): 1,167 s on 8 vCPUs (Intel Xeon).", "search for a cluster's structures on the learned potential PET-OMat-S v1.0.0 (147 atoms): 652 s on 8 vCPUs (Intel Xeon).", "r²SCAN+rVV10 points of a first look at a cluster, in the DFT code, 12 runs (147 atoms): 185 to 251 s each on 8 vCPUs (AMD EPYC 9755, Intel Xeon).", "r²SCAN+rVV10 points of a first look at a cluster (first steps chosen on PET-MAD-S v1.6.0, corrected to them), in the DFT code, 5 runs (147 atoms): 238 to 484 s each on 8 vCPUs (AMD EPYC 9755, Intel Xeon).", "r²SCAN+rVV10 points of a first look at a cluster (first steps chosen on PET-OMat-S v1.0.0, corrected to them), in the DFT code, 3 runs (147 atoms): 248 to 275 s each on 8 vCPUs (AMD EPYC 9755, Intel Xeon).", "r²SCAN+rVV10 points that relax a cluster (first steps chosen on PET-MAD-S v1.6.0, corrected to them), in the DFT code, 2 runs (147 atoms): 61 to 105 s each on 8 vCPUs (AMD EPYC 9755).", "r²SCAN+rVV10 points that relax a cluster, in the DFT code, 6 runs (147 atoms): 184 to 611 s each on 8 vCPUs (AMD EPYC 9755, Intel Xeon).", "r²SCAN+rVV10 points that relax a cluster, with the search for lower states, in the DFT code, 2 runs (147 atoms): 636 to 759 s each on 16 vCPUs (AMD EPYC, Intel Xeon 6975P-C).", "r²SCAN+rVV10 points that relax a cluster, with the search for lower states (first steps chosen on PET-MAD-S v1.6.0, corrected to them), in the DFT code, 2 runs (147 atoms): 200 to 510 s each on 16 vCPUs (AMD EPYC, Intel Xeon).", "PBEsol points that relax a cluster, with the search for lower states, in the DFT code, 2 runs (147 atoms): 248 to 366 s each on 16 vCPUs (Intel Xeon, Intel Xeon 6975P-C).", "rev-vdW-DF2 points that relax a cluster, with the search for lower states, in the DFT code, 2 runs (147 atoms): 443 to 479 s each on 16 vCPUs (Intel Xeon, Intel Xeon 6975P-C).", "HSE06+D3(BJ) single point of a cluster on its slab, with the search for lower states, in the DFT code, 2 runs (147 atoms): 2,016 to 4,955 s each on 32 vCPUs (AMD EPYC 9755, Intel Xeon).", "r²SCAN+rVV10 single points of a cluster lifted off its slab, with the search for lower states, in the DFT code, 2 runs (6 atoms): 121 to 341 s each on 8 vCPUs (AMD EPYC 9755)."]}